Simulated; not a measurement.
{"formula": "Bi3TaO7", "space_group": "P-1", "property": "lattice thermal conductivity", "of": {"temperature_K": 300}, "method": {"name": "harmonic phonons by finite displacements in r²SCAN", "program": "Our DFT code for the forces and phonopy 4.13 for the interpolation, with our own scripts for the force constants and sums", "known_error": "In our tests of r²SCAN, 11 of 136 crystals with a measured structure had an imaginary mode, and in 7 crystals whose lowest mode was at 20i to 73i cm⁻¹, VASP's lay within 9 cm⁻¹ of it."}, "notes": ["Wavevectors q are in the reciprocal axes of the conventional cell.", "The vibrations are calculated without spin–orbit coupling, which can shift them with such heavy atoms.", "The remaining notes are on the crystal's structure and ground state.", "With spin–orbit coupling a gap in r²SCAN is usually too narrow, so it needn't be nearer the real one than the gap without."], "caution": "The crystal's structure or ground state is in some doubt; see the notes after the results.", "structure": {"cell": {"a": 6.668, "b": 6.979, "c": 7.626, "alpha": 73.2, "beta": 88.99, "gamma": 75.71}, "sites": [["Bi", "2i", 0.2596, 0.4903, 0.3798], ["Bi", "2i", 0.267, 0.5361, 0.8718], ["Bi", "2i", 0.4866, 0.0135, 0.7562], ["Ta", "1a", 0, 0, 0], ["Ta", "1b", 0, 0, 0.5], ["O", "2i", 0.0894, 0.9333, 0.7672], ["O", "2i", 0.1055, 0.6987, 0.1249], ["O", "2i", 0.1008, 0.6979, 0.5294], ["O", "2i", 0.2748, 0.0418, 0.4347], ["O", "2i", 0.2743, 0.0522, 0.0319], ["O", "2i", 0.4734, 0.3346, 0.1298], ["O", "2i", 0.4743, 0.3807, 0.689]], "relaxed_in": "r²SCAN", "starting_structure": "a guess, made by putting other elements into another crystal's structure, and relaxing or resizing it with learned potentials"}, "values": {"conductivity_W_per_m_K": null}, "ground_state": {"method": "r²SCAN", "program": "our DFT code", "energy_above_hull_meV_per_atom": 0, "magnetic_order": "none"}, "notes_on_the_results": {"notes": ["No conductivity was calculated, since the Boltzmann equation needs every phonon to be real.", "There are imaginary modes at 1 of the 8 wavevectors that were calculated. The lowest calculated mode is 10i cm⁻¹ at q = (0, 1/2, 0). It has 64% of its kinetic energy on Bi, 22% on Ta and 15% on O. So the crystal would probably distort at 0 K, unless zero-point motion prevents it. Heat can make such a structure stable, which harmonic phonons can't show.", "The remaining notes are on the crystal's structure and ground state.", "Learned potentials relaxed some other structures of this formula and put them higher, and DFT didn't calculate them, so one may still be lower.", "Without spin–orbit coupling, a wide gap in r²SCAN of an oxide of Bi is typically within about 10% of the measured edge of absorption."]}, "run_times": {"this_property": ["Our DFT code, r²SCAN single point, 313 runs: from 9 s (22 atoms, 4×4×4 k-mesh) to 2.0 min (44 atoms, 32 k-points) on 16 vCPUs, summing to 3.7 h.", "Our DFT code, r²SCAN DFPT permittivity and Born charges with their ground state (22 atoms, 36 k-points, further k-points of its own for the field's response): 31 s on 16 vCPUs (AMD EPYC).", "phonopy, phonon spectrum and thermal properties from given force constants (22 atoms): 10 s on 4 vCPUs (AMD EPYC).", "phonopy, phonon density of states from given force constants (22 atoms): 4 s on 4 vCPUs (AMD EPYC).", "Together these used 60 vCPU-hours."]}}